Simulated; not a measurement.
{"property": "energy of a planar fault", "host": "AlN", "host_structure": "wurtzite", "fault": "inversion domain boundary of the type IDB* on (1 0 -1 0)", "condition": "2×10²⁰ free electrons per cm³", "series": ["The inversion domain boundary of the type IDB* on (1 0 -1 0) in wurtzite AlN, by free carriers"], "definition": "The energy is the excess over the perfect crystal, for each unit of the fault's area. The two elements change places across the boundary, and one side is shifted by c/2, so that as built no like atoms bond. The carriers have a uniform background of opposite charge in place of dopants, in the neutral crystal's lattice. The smearing weakens their binding, and a deep level can draw only on the carriers of this short cell.", "method": "r²SCAN, with plane waves and PAW, in a periodic cell of 88 atoms with no vacuum, and two boundaries in its 59 Å. Its structure was searched for in the unstrained neutral crystal. The learned potential PET-MAD relaxed 4 shaken starts, and 4 in cells doubled in the plane. r²SCAN relaxed the ideal structure, the potential's lowest and a shake of the best, with the atoms and the cell's third vector free. No atom was added or removed. The best was then shaken and relaxed again with the free carriers, so a quite different form that this favours would be missed. The plane waves faded out smoothly about a cutoff of 510 eV, with Gaussian smearing of 0.1 eV, and energies are taken to zero width. It was relaxed on 16×10×1 k-points, and its energy is on 33×20×2. The DFT code's search for lower electronic states ran on each final structure, on the coarser mesh, and included magnetic ones. HSE06, PBEsol and LDA repeated it as single points on r²SCAN's structures, at 480, 480 and 480 eV. The structures were scaled by 1.002 for PBEsol and 0.994 for LDA, which brings the pure host to that functional's own volume. HSE06 took the coarser mesh, and its energies add r²SCAN's change from that to the finer one. There is no spin–orbit coupling, and no vibration or temperature. Neighbours are listed out to 2.30 Å, or to 1.22 times the nearest one's distance if that is more.", "known_errors": "Boundaries of this sort haven't been checked against measurements. Cells half as long again moved 14 faults' energies by 1.2 mJ/m² (0.5%) on average, and at most by 9 (2.5%). A search with about three times the starts changed none of 19 boundaries drawn at random. The effect of strain or of carriers hasn't been checked against measurements.", "fault_energy_mJ_per_m2": {"r2SCAN": 243, "HSE06": 241, "PBEsol": 251, "LDA": 263}, "agreement": "The methods agree on the sign. They span 22, or 9% of their mean size.", "at_the_fault_r2SCAN": {"energy_for_each_cell_of_the_plane_meV": 234.9, "area_of_that_cell_ang2": 15.47, "on_the_coarser_mesh_mJ_per_m2": 243, "expansion_along_the_normal_ang": 0.029, "nearest_inequivalent_atoms": [{"element": "Al", "height_ang": -4.5, "neighbours_ang": "3 N at 1.888, 1 N at 1.901", "bader_charge_e": 2.5}, {"element": "N", "height_ang": -4.5, "neighbours_ang": "3 Al at 1.888, 1 Al at 1.901", "bader_charge_e": -2.5}, {"element": "Al", "height_ang": -3.61, "neighbours_ang": "2 N at 1.887, 2 N at 1.895", "bader_charge_e": 2.5}, {"element": "N", "height_ang": -3.6, "neighbours_ang": "2 Al at 1.887, 2 Al at 1.897", "bader_charge_e": -2.5}, {"element": "N", "height_ang": -1.81, "neighbours_ang": "2 Al at 1.874, 2 Al at 1.892", "bader_charge_e": -2.51}, {"element": "Al", "height_ang": -1.8, "neighbours_ang": "2 N at 1.871, 1 N at 1.890, 1 N at 1.896", "bader_charge_e": 2.51}, {"element": "Al", "height_ang": -0.94, "neighbours_ang": "2 N at 1.874, 1 N at 1.883, 1 N at 1.920", "bader_charge_e": 2.5}, {"element": "N", "height_ang": -0.94, "neighbours_ang": "2 Al at 1.871, 1 Al at 1.883, 1 Al at 1.920", "bader_charge_e": -2.5}]}, "perfect_crystal_r2SCAN": {"space_group": "P6_3mc (186)", "unstrained_cell_to_which_the_indices_refer": {"a_ang": 3.107, "b_ang": 3.107, "c_ang": 4.979, "alpha": 90.0, "beta": 90.0, "gamma": 120.0}, "bulk_modulus_at_fixed_shape_and_sites_GPa": 211, "unstrained_gap_eV": 4.91, "atoms": [{"element": "Al", "neighbours_ang": "3 N at 1.888, 1 N at 1.900", "bader_charge_e": 2.5}, {"element": "N", "neighbours_ang": "3 Al at 1.888, 1 Al at 1.900", "bader_charge_e": -2.5}]}, "structure_r2SCAN": {"space_group": "Pnnm (58)", "cell_ang": [[3.107, 0.0, 0.0], [0.0, 4.979, 0.0], [0.0, 0.0, 59.257]], "atoms_ang": ["Al 0.001 -0.041 0.869", "N 0.001 3.038 0.869", "Al 1.554 2.449 1.766", "N 1.554 0.549 1.766", "Al 1.554 -0.040 3.560", "N 1.554 3.038 3.560", "Al 0.001 2.449 4.457", "N 0.001 0.549 4.457", "Al 0.001 -0.040 6.251", "N 0.001 3.039 6.251", "Al 1.554 2.449 7.147", "N 1.554 0.549 7.147", "Al 1.554 -0.039 8.943", "N 1.554 3.039 8.941", "Al 0.001 2.447 9.833", "N 0.001 0.549 9.838", "Al 0.001 -0.042 11.639", "N 0.001 3.047 11.629", "Al 1.554 2.461 12.498", "N 1.554 0.541 12.503", "N 1.554 2.558 14.379", "Al 1.554 0.637 14.384", "N 0.001 0.052 15.253", "Al 0.001 3.141 15.243", "N 0.001 2.550 17.044", "Al 0.001 0.652 17.049", "N 1.554 0.060 17.941", "Al 1.554 3.138 17.939", "N 1.554 2.549 19.735", "Al 1.554 0.650 19.735", "N 0.001 0.060 20.632", "Al 0.001 3.139 20.631", "N 0.001 2.550 22.426", "Al 0.001 0.650 22.425", "N 1.554 0.060 23.322", "Al 1.554 3.139 23.322", "N 1.554 2.550 25.116", "Al 1.554 0.650 25.116", "N 0.001 0.060 26.013", "Al 0.001 3.139 26.013", "N 0.001 2.550 27.807", "Al 0.001 0.650 27.807", "N 1.554 0.060 28.704", "Al 1.554 3.139 28.704", "N 1.554 2.550 30.498", "Al 1.554 0.650 30.498", "N 0.001 0.060 31.394", "Al 0.001 3.139 31.395", "N 0.001 2.550 33.188", "Al 0.001 0.650 33.189", "N 1.554 0.060 34.085", "Al 1.554 3.139 34.085", "N 1.554 2.550 35.879", "Al 1.554 0.649 35.880", "N 0.001 0.060 36.776", "Al 0.001 3.139 36.775", "N 0.001 2.549 38.570", "Al 0.001 0.648 38.572", "N 1.554 0.060 39.466", "Al 1.554 3.142 39.462", "N 1.554 2.541 41.258", "Al 1.554 0.651 41.268", "N 0.001 0.068 42.131", "Al 0.001 3.127 42.127", "Al 0.001 -0.028 44.012", "N 0.001 3.030 44.007", "Al 1.554 2.447 44.871", "N 1.554 0.557 44.881", "Al 1.554 -0.043 46.677", "N 1.554 3.039 46.673", "Al 0.001 2.451 47.567", "N 0.001 0.549 47.569", "Al 0.001 -0.040 49.364", "N 0.001 3.039 49.363", "Al 1.554 2.449 50.259", "N 1.554 0.549 50.260", "Al 1.554 -0.040 52.054", "N 1.554 3.039 52.054", "Al 0.001 2.449 52.950", "N 0.001 0.549 52.951", "Al 0.001 -0.041 54.744", "N 0.001 3.038 54.745", "Al 1.554 2.449 55.641", "N 1.554 0.549 55.641", "Al 1.554 -0.041 57.435", "N 1.554 3.038 57.435", "Al 0.001 2.449 58.332", "N 0.001 0.549 58.332"]}, "notes_on_the_results": {"doubts": ["In HSE06 the DFT code warned of excitonic_instability. That is a numerical caution on a cell with little or no gap, and not a finding."]}, "run_times": ["r²SCAN relaxation of the perfect crystal, in the DFT code (4 atoms): 10 s on 8 vCPUs (AMD EPYC).", "a search of a boundary's structures on the learned potential PET-MAD (88 atoms): 56 s on 16 vCPUs (AMD EPYC).", "r²SCAN relaxation of a fault, with single points of it and of the perfect crystal, in the DFT code (88 atoms): 711 s on 16 vCPUs (AMD EPYC).", "r²SCAN relaxation of a fault under its strain or carriers, with single points of it and of the perfect crystal, in the DFT code, in which at least one calculation stopped for want of memory (88 atoms): 2,229 s on 16 vCPUs (AMD EPYC).", "HSE06 single points on r²SCAN's structures, in the DFT code (88 atoms): 2,145 s on 32 vCPUs (Intel Xeon).", "PBEsol search for the perfect crystal's volume, in the DFT code (4 atoms): 4 s on 8 vCPUs (AMD EPYC).", "PBEsol single points on r²SCAN's structures, in the DFT code, 2 runs (88 atoms): 327 to 596 s each on 32 vCPUs (Intel Xeon).", "LDA search for the perfect crystal's volume, in the DFT code (4 atoms): 4 s on 8 vCPUs (AMD EPYC).", "LDA single points on r²SCAN's structures, in the DFT code, 2 runs (88 atoms): 224 to 291 s each on 32 vCPUs (Intel Xeon)."]}